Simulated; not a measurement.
{"material": "R-3c Al₂O₃(01-12) on F-43m BeS(110)", "family": "junctions of semiconductors and insulators", "design": {"substrate": "BeS", "film": "Al2O3", "fit": 1}, "method": "One abrupt interface between two stoichiometric slabs in vacuum, at 0 K, with the film strained to the substrate. Indices are on the axes of each space group's standard setting. Each crystal was relaxed beforehand in r²SCAN+rVV10 in VASP. The learned potential PET-MAD ranked its faces and endings, and with D3 chose the arrangement, and but for magnetic metals and some other magnets set the film's thinning and inner displacements and each slab's far face, which DFT holds as they are. r²SCAN+rVV10 in our DFT code (PAW, 480 eV, dipole correction) relaxed up to 6 Å on each side of the interface, and the same atoms of each slab alone, for up to three pairs of endings. The values are those of the pair with the highest work of separation less the cost of its two cuts, which is the potential's less what the bare slabs gain in DFT. Band edges are those of the unstrained bulk crystals in HSE06, plus any spin–orbit shift from r²SCAN in VASP, lined up by the atoms' potentials in each slab's middle, and followed to the interface along any field there.", "check_against_measurements": {"summary": "The valence offsets were compared with published measurements on 103 pairs, whatever face was measured, and the conduction offsets on 40, many of them derived from measured gaps. They were 0.91 and 0.93 eV off (root mean square). Half of the valence offsets were within 0.38 eV, but 19 missed by over 1 eV, and the worst by 3.9 eV. Sorted afterwards, those with a face that is said to be made neutral by a partly filled plane, or with a warning of a field, did no better than predicting no change, and those with a gap of over 6 eV were about 1.2 eV off. The work and the dipole are unchecked. About a fifth of the library was added after this comparison: most of its magnets, ordered alloys and semimetals, every crystal of over 24 atoms, and those with Pr, Nd or a noble gas.", "properties": {"valence offset": {"bar": "missed, with a mean error in a change of 0.92 eV, against a bar of 0.35 and 1.76 for predicting no change", "least_change_taken_as_resolved": "0.95 eV"}, "conduction offset": {"bar": "missed, with a mean error in a change of 0.70 eV, against a bar of 0.35 and 1.42 for predicting no change", "least_change_taken_as_resolved": "0.95 eV"}}}, "known_limit": "Our DFT code often warns that a k-mesh, which is shifted off Γ, lacks the crystal's symmetry. For 107 bulk crystals with that warning, the HSE06 gaps were within 0.1 eV of VASP's. Its effect on the slabs is untested.", "warnings": ["Nothing tests how far the two crystals would react in time, or whether this interface could be grown. Other faces, endings or oxygen contents can give very different values."], "substrate": {"formula": "BeS", "space_group": "F-43m", "lattice_lengths_A": [4.865, 4.865, 4.865], "face": "(110)", "cells_in_the_ending": 1, "outer_planes_before_relaxing": "BeS, BeS at 1.7 Å", "on_the_relaxed_bare_face": "each element's outermost atom lies at a depth of 0.0 Å for S and 0.5 Å for Be", "hse06_gap_eV": 4.08, "r2scan_rvv10_gap_without_spin_orbit_coupling_eV": 3.53, "spin_orbit_coupling_included": false, "bare_ionisation_energy_eV": 7.18, "bare_electron_affinity_eV": 3.1}, "film": {"formula": "Al2O3", "space_group": "R-3c", "lattice_lengths_A": [4.749, 4.749, 12.952], "face": "(01-12)", "cells_in_the_ending": 1, "outer_planes_before_relaxing": "O₂, Al₂ at 0.4 Å, O₂ at 1.1 Å, Al₂ at 1.8 Å", "on_the_relaxed_bare_face": "each element's outermost atom lies at a depth of 0.0 Å for O and 0.4 Å for Al", "note": "The lattice lengths are the unstrained crystal's, and the bare levels the strained film's.", "hse06_gap_eV": 8.2, "r2scan_rvv10_gap_without_spin_orbit_coupling_eV": 7.18, "spin_orbit_coupling_included": false, "bare_ionisation_energy_eV": 8.31, "bare_electron_affinity_eV": 0.11}, "fit": "2 cells of Al₂O₃(01-12) on 3 of BeS(110), with [2-1-10] along [001], in 50.2 Å² and 166 atoms; the film is strained by +2.4% and +0.9% in the plane and −1.0% along its normal", "values": {"valence_offset_eV": -2.96, "conduction_offset_eV": 1.15, "work_of_separation_J_per_m2": 1.29, "shortest_distance_across_A": 1.65, "interface_dipole_eV": -1.83, "alignment": "straddling (type I), with the lower conduction edge in BeS and the higher valence edge in BeS"}, "standard_errors": {}, "definitions": {"valence_offset_eV": "The film's valence edge less the substrate's.", "conduction_offset_eV": "The film's conduction edge less the substrate's.", "work_of_separation_J_per_m2": "The energy to part the interface into two relaxed slabs, with the film still strained.", "shortest_distance_across_A": "The shortest distance between an atom of the substrate and one of the film.", "interface_dipole_eV": "How far joining raises the film's levels against the substrate's, from where a common vacuum level puts them."}, "search": ["the learned potential PET-MAD, with D3's dispersion, relaxed 32 placings, and has a work of separation of 1.35 J/m² for this one", "BeS ends, before relaxing and in one cell of its face, in BeS, BeS at 1.7 Å", "Al₂O₃ ends, before relaxing and in one cell of its face, in O₂, Al₂ at 0.4 Å, O₂ at 1.1 Å, Al₂ at 1.8 Å"], "other_endings": [], "bonding": "shortest distance across 1.65 Å (O–Be, the film's atom first); contacts within 1.17 times their covalent radii and 0.7 Å of both atoms' shortest: O–Be 6.0 per nm² at 1.65–1.67 Å, Al–S 6.0 per nm² at 2.35–2.43 Å", "structure": {"cell_A": [[0.0, 4.865, 0.0], [-10.32, 0.0, 0.0], [0.0, 0.0, 48.0]], "symbols": "Be S Be S Be S Be S Be S Be S Be S Be S Be S Be S Be S Be S Be S Be S Be S Be S Be S Be S Be S Be S Be S Be S Be S Be S Be S Be S Be S Be S Be S Be S Be S Be S Be S O O Al Al O O Al Al O O O O Al Al O O Al Al O O O O Al Al O O Al Al O O O O Al Al O O Al Al O O O O Al Al O O Al Al O O O O Al Al O O Al Al O O O O Al Al O O Al Al O O O O Al Al O O Al Al O O O O Al Al O O Al Al O O O O Al Al O O Al Al O O", "substrate_atoms": 66, "positions_from_the_learned_potential_A": [[-6.88, 4.53, 7.11], [-5.16, 3.59, 6.62], [-5.16, 2.43, 8.37], [-6.88, 1.22, 8.43], [-6.88, 4.86, 10.16], [-5.16, 3.64, 10.13], [-5.16, 2.43, 11.85], [-6.88, 1.22, 11.85], [-6.88, 0.0, 13.57], [-5.16, 3.65, 13.57], [-5.16, 2.43, 15.29], [-6.88, 1.22, 15.29], [-6.88, 0.0, 17.01], [-5.16, 3.65, 17.01], [-5.16, 2.43, 18.73], [-6.88, 1.22, 18.73], [-6.87, 4.82, 20.39], [-5.14, 3.65, 20.42], [-5.21, 2.41, 22.1], [-6.9, 1.2, 22.03], [-6.98, 0.14, 23.78], [-5.29, 3.66, 23.74], [-3.44, 4.53, 7.11], [-1.72, 3.59, 6.62], [-1.72, 2.43, 8.37], [-3.44, 1.22, 8.43], [-3.44, 4.86, 10.16], [-1.72, 3.64, 10.13], [-1.72, 2.43, 11.85], [-3.44, 1.22, 11.85], [-3.44, 0.0, 13.57], [-1.72, 3.65, 13.57], [-1.72, 2.43, 15.29], [-3.44, 1.22, 15.29], [-3.44, 0.0, 17.01], [-1.72, 3.65, 17.01], [-1.72, 2.43, 18.73], [-3.44, 1.22, 18.73], [-3.43, 0.04, 20.51], [-1.73, 3.64, 20.48], [-1.69, 2.46, 22.26], [-3.46, 1.28, 22.28], [-3.61, 4.84, 24.03], [-1.68, 3.85, 23.86], [-0.0, 4.53, 7.11], [-8.6, 3.59, 6.62], [-8.6, 2.43, 8.37], [-10.32, 1.22, 8.43], [-10.32, 4.86, 10.16], [-8.6, 3.64, 10.13], [-8.6, 2.43, 11.85], [0.0, 1.22, 11.85], [-10.32, 0.0, 13.57], [-8.6, 3.65, 13.57], [-8.6, 2.43, 15.29], [-10.32, 1.22, 15.29], [-10.32, 0.0, 17.01], [-8.6, 3.65, 17.01], [-8.6, 2.43, 18.73], [-10.32, 1.22, 18.73], [-0.03, 0.0, 20.46], [-8.61, 3.67, 20.38], [-8.59, 2.39, 22.0], [-10.29, 1.22, 22.17], [-9.99, 4.86, 23.86], [-8.52, 3.44, 23.73], [-9.16, 0.37, 41.38], [-6.58, 1.22, 41.38], [-10.06, 1.86, 40.97], [-7.48, 4.59, 40.97], [-6.01, 3.49, 40.5], [-8.59, 2.97, 40.5], [-9.73, 4.43, 39.73], [-7.15, 2.03, 39.73], [-5.28, 1.26, 39.27], [-7.87, 0.33, 39.27], [-7.05, 2.76, 38.01], [-9.63, 3.7, 38.01], [-7.81, 4.44, 37.62], [-5.23, 2.01, 37.62], [-8.95, 1.07, 36.93], [-6.36, 0.53, 36.93], [-7.5, 2.02, 36.24], [-10.08, 4.44, 36.24], [-8.26, 3.7, 35.88], [-5.68, 2.76, 35.88], [-9.99, 0.32, 34.54], [-7.41, 1.27, 34.54], [-5.59, 2.01, 34.18], [-8.16, 4.45, 34.18], [-6.72, 3.5, 33.49], [-9.3, 2.96, 33.49], [-5.27, 4.45, 32.8], [-7.86, 2.01, 32.8], [-6.03, 1.27, 32.44], [-8.61, 0.32, 32.44], [-7.77, 2.75, 31.1], [-5.18, 3.7, 31.1], [-8.52, 4.44, 30.74], [-5.94, 2.02, 30.74], [-9.64, 1.06, 30.05], [-7.08, 0.53, 30.03], [-8.21, 2.0, 29.32], [-5.64, 4.44, 29.36], [-8.95, 3.69, 28.96], [-6.4, 2.75, 28.98], [-5.57, 0.32, 27.62], [-8.09, 1.24, 27.56], [-6.32, 2.01, 27.31], [-8.88, 4.42, 27.23], [-7.39, 3.4, 26.5], [-9.99, 3.05, 26.52], [-5.9, 4.4, 25.88], [-8.55, 2.01, 25.68], [-6.94, 0.93, 25.22], [-9.61, 0.52, 25.37], [-4.0, 0.37, 41.38], [-1.42, 1.22, 41.38], [-4.9, 1.86, 40.97], [-2.32, 4.59, 40.97], [-0.85, 3.49, 40.5], [-3.43, 2.97, 40.5], [-4.57, 4.43, 39.73], [-1.99, 2.03, 39.73], [-0.12, 1.26, 39.27], [-2.71, 0.33, 39.27], [-1.89, 2.76, 38.01], [-4.47, 3.7, 38.01], [-2.65, 4.44, 37.62], [-0.07, 2.01, 37.62], [-3.79, 1.07, 36.93], [-1.2, 0.53, 36.93], [-2.34, 2.02, 36.24], [-4.92, 4.44, 36.24], [-3.1, 3.7, 35.88], [-0.52, 2.76, 35.88], [-4.83, 0.32, 34.54], [-2.25, 1.27, 34.54], [-0.43, 2.01, 34.18], [-3.0, 4.45, 34.18], [-1.56, 3.5, 33.49], [-4.14, 2.96, 33.49], [-0.11, 4.45, 32.8], [-2.7, 2.01, 32.8], [-0.87, 1.27, 32.44], [-3.46, 0.32, 32.44], [-2.61, 2.75, 31.1], [-0.02, 3.7, 31.1], [-3.36, 4.44, 30.74], [-0.78, 2.02, 30.74], [-4.51, 1.07, 30.07], [-1.91, 0.52, 30.07], [-3.06, 2.03, 29.4], [-0.46, 4.45, 29.36], [-3.84, 3.71, 29.02], [-1.2, 2.76, 29.0], [-0.33, 0.34, 27.69], [-3.05, 1.26, 27.79], [-1.03, 2.05, 27.3], [-3.72, 4.49, 27.36], [-2.31, 3.53, 26.73], [-4.85, 2.95, 26.61], [-0.95, 4.56, 25.97], [-3.32, 1.99, 26.12], [-1.7, 1.32, 25.76], [-4.11, 0.44, 25.55]], "relaxed_positions_A": [[-6.88, 4.53, 7.11], [-5.16, 3.59, 6.62], [-5.16, 2.43, 8.37], [-6.88, 1.22, 8.43], [-6.88, 4.86, 10.16], [-5.16, 3.64, 10.13], [-5.16, 2.43, 11.85], [-6.88, 1.22, 11.85], [-6.88, 0.0, 13.57], [-5.16, 3.65, 13.57], [-5.16, 2.43, 15.29], [-6.88, 1.22, 15.29], [-6.88, 0.0, 17.01], [-5.16, 3.65, 17.01], [-5.16, 2.43, 18.73], [-6.88, 1.22, 18.73], [-6.87, 4.82, 20.39], [-5.14, 3.65, 20.42], [-5.21, 2.4, 22.1], [-6.9, 1.2, 22.04], [-6.97, 0.15, 23.81], [-5.29, 3.66, 23.75], [-3.44, 4.53, 7.11], [-1.72, 3.59, 6.62], [-1.72, 2.43, 8.37], [-3.44, 1.22, 8.43], [-3.44, 4.86, 10.16], [-1.72, 3.64, 10.13], [-1.72, 2.43, 11.85], [-3.44, 1.22, 11.85], [-3.44, 0.0, 13.57], [-1.72, 3.65, 13.57], [-1.72, 2.43, 15.29], [-3.44, 1.22, 15.29], [-3.44, 0.0, 17.01], [-1.72, 3.65, 17.01], [-1.72, 2.43, 18.73], [-3.44, 1.22, 18.73], [-3.43, 0.03, 20.51], [-1.73, 3.64, 20.48], [-1.69, 2.46, 22.26], [-3.46, 1.27, 22.29], [-3.61, 4.84, 24.04], [-1.68, 3.84, 23.88], [-0.0, 4.53, 7.11], [-8.6, 3.59, 6.62], [-8.6, 2.43, 8.37], [-10.32, 1.22, 8.43], [-10.32, 4.86, 10.16], [-8.6, 3.64, 10.13], [-8.6, 2.43, 11.85], [0.0, 1.22, 11.85], [-10.32, 0.0, 13.57], [-8.6, 3.65, 13.57], [-8.6, 2.43, 15.29], [-10.32, 1.22, 15.29], [-10.32, 0.0, 17.01], [-8.6, 3.65, 17.01], [-8.6, 2.43, 18.73], [-10.32, 1.22, 18.73], [-0.02, 0.0, 20.45], [-8.61, 3.67, 20.39], [-8.59, 2.4, 22.01], [-10.28, 1.22, 22.18], [-9.99, 4.87, 23.88], [-8.51, 3.44, 23.74], [-9.16, 0.37, 41.39], [-6.58, 1.22, 41.39], [-10.06, 1.86, 40.99], [-7.48, 4.59, 40.99], [-6.01, 3.49, 40.51], [-8.59, 2.97, 40.51], [-9.72, 4.43, 39.74], [-7.14, 2.03, 39.74], [-5.28, 1.26, 39.28], [-7.86, 0.33, 39.28], [-7.05, 2.76, 38.02], [-9.63, 3.7, 38.02], [-7.81, 4.44, 37.63], [-5.23, 2.01, 37.63], [-8.95, 1.07, 36.94], [-6.36, 0.53, 36.94], [-7.5, 2.02, 36.25], [-10.08, 4.44, 36.25], [-8.26, 3.7, 35.89], [-5.68, 2.76, 35.89], [-9.99, 0.32, 34.55], [-7.41, 1.27, 34.55], [-5.58, 2.01, 34.2], [-8.16, 4.45, 34.2], [-6.72, 3.5, 33.5], [-9.3, 2.96, 33.5], [-5.27, 4.45, 32.81], [-7.86, 2.01, 32.81], [-6.03, 1.27, 32.45], [-8.61, 0.32, 32.45], [-7.76, 2.75, 31.12], [-5.18, 3.7, 31.12], [-8.52, 4.44, 30.76], [-5.94, 2.02, 30.76], [-9.64, 1.06, 30.06], [-7.08, 0.53, 30.04], [-8.21, 2.0, 29.34], [-5.64, 4.44, 29.37], [-8.95, 3.69, 28.98], [-6.4, 2.75, 29.0], [-5.57, 0.32, 27.63], [-8.1, 1.24, 27.58], [-6.32, 2.01, 27.31], [-8.88, 4.43, 27.25], [-7.39, 3.4, 26.52], [-9.99, 3.05, 26.54], [-5.89, 4.41, 25.9], [-8.55, 2.01, 25.71], [-6.93, 0.94, 25.25], [-9.6, 0.51, 25.4], [-4.0, 0.37, 41.39], [-1.42, 1.22, 41.39], [-4.9, 1.86, 40.99], [-2.32, 4.59, 40.99], [-0.85, 3.49, 40.51], [-3.43, 2.97, 40.51], [-4.57, 4.43, 39.74], [-1.98, 2.03, 39.74], [-0.12, 1.26, 39.28], [-2.7, 0.33, 39.28], [-1.89, 2.76, 38.02], [-4.47, 3.7, 38.02], [-2.65, 4.44, 37.63], [-0.07, 2.01, 37.63], [-3.79, 1.07, 36.94], [-1.2, 0.53, 36.94], [-2.34, 2.02, 36.25], [-4.92, 4.44, 36.25], [-3.1, 3.7, 35.89], [-0.52, 2.76, 35.89], [-4.83, 0.32, 34.55], [-2.25, 1.27, 34.55], [-0.42, 2.01, 34.2], [-3.0, 4.45, 34.2], [-1.56, 3.5, 33.5], [-4.14, 2.96, 33.5], [-0.11, 4.45, 32.81], [-2.7, 2.01, 32.81], [-0.87, 1.27, 32.45], [-3.45, 0.32, 32.45], [-2.6, 2.75, 31.12], [-0.02, 3.7, 31.12], [-3.36, 4.44, 30.76], [-0.78, 2.02, 30.76], [-4.51, 1.07, 30.08], [-1.91, 0.52, 30.09], [-3.06, 2.03, 29.41], [-0.46, 4.45, 29.37], [-3.84, 3.71, 29.04], [-1.21, 2.76, 29.02], [-0.34, 0.35, 27.71], [-3.04, 1.26, 27.81], [-1.04, 2.05, 27.31], [-3.72, 4.49, 27.37], [-2.31, 3.53, 26.74], [-4.85, 2.95, 26.62], [-0.94, 4.56, 25.99], [-3.32, 2.0, 26.13], [-1.7, 1.32, 25.77], [-4.12, 0.44, 25.57]], "largest_force_eV_per_A": 0.037}, "run_times": ["structure search with the learned potential PET-MAD and D3 (166 atoms): 613 s on 16 vCPUs (AMD EPYC).", "r²SCAN+rVV10 potentials and edges of a bulk crystal in our DFT code, 2 runs (2 to 10 atoms): 4 to 8 s each on 16 vCPUs (AMD EPYC).", "HSE06 band edges of a bulk crystal in our DFT code, 2 runs (2 to 10 atoms): 6 to 20 s each on 16 vCPUs (AMD EPYC, Intel Xeon).", "r²SCAN+rVV10 relaxation of a slab in our DFT code, 3 runs (66 to 166 atoms): 29 to 172 s each on 16 vCPUs (AMD EPYC).", "r²SCAN+rVV10 single point of a slab in our DFT code, 3 runs (66 to 166 atoms): 35 to 101 s each on 16 vCPUs (AMD EPYC, Intel Xeon)."]}